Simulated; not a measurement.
{"reaction": "RhH(PF3)3 + N2O → RhH(O)(PF3)3 + N2", "what": "Oxidation in the gas: N2O gives its O to the metal.", "about": "One reaction of two uncharged molecules in the gas. The first is a precursor for atomic layer or chemical vapour deposition, a fragment of one or the product of its earlier exchanges, and the other a co-reactant, etchant, by-product or radical that it may meet. Such reactions run where doses overlap, and are only analogues of those on a surface. The reaction was listed by rule, so the same pair may react faster in another way, and its molecules may never have been made. Each is taken as a monomer, though some, such as BH3 and many of Al's, dimerise. Formulas show which atoms are joined, and no multiple bonds.", "method": {"program": "PySCF 2.15.1, in Gaussian basis sets with density fitting. Elements beyond Kr have scalar-relativistic core potentials, and lighter ones no relativity.", "search": "The learned potential OrbMol-v2 searched each molecule's shapes, conformers and spins. It sought the path from random guesses with the bonds half made, and by drawing the free molecules together, and followed each saddle down on both sides. Isomers of one complex are taken to interconvert freely.", "structures": "The lowest few forms of each molecule and the lowest path's saddles were relaxed in ωB97X-D3(BJ), in def2-TZVP with def2-SVP on C and H. So were that path's intermediates, and the reactants' complex and the deepest one where the potential binds them by over 34 kJ/mol, in one whole spin. That functional also gave the harmonic vibrations (by finite differences), the dipoles, the Mayer bond orders and the Hirshfeld charges, whose free atoms are spherical, spin-restricted Hartree–Fock ones.", "energies": "Single points on those structures in def2-TZVPD, with no counterpoise correction. ωB97M-V is the main method, and each molecule has the spin that is lowest in it. Open shells are unrestricted, and so is a singlet saddle, pair's complex or molecule with a partly filled d shell, where ωB97X-D3(BJ) finds that lower. Those states were tested for stability only in that functional, from which the others start. The d⁰ molecules of Cr, Ru and Os were tested too, unless a doubt says otherwise, but are taken as open shells only where all four functionals prefer that by 8 kJ/mol or more, since exact exchange favours it. Other singlet molecules are restricted and untested. r²SCAN has no exact exchange, and usually puts barriers too low. Spin–orbit coupling is left out, but for the levels of free O, OH and halogen atoms, which are from separate first-order PBE0 runs in our DFT code.", "thermal_terms": "Ideal gases at 1 bar, of rigid rotors with unscaled harmonic vibrations, each in one conformer. The entropy of modes under about 100 cm⁻¹ is damped by Grimme's formula. All the methods share these terms.", "rates": "Transition-state theory from the free reactants over each saddle, with Eckart's tunnelling. That is in series with their meeting, as hard spheres 5 Å across, and with the products' parting, by detailed balance with such a meeting (or for a single product, with its falling apart at kT/h). They're forward rates, in the limit of high pressure, with any complex in a steady state. An error of 10 kJ/mol changes one eightfold at 300 °C. The shared entropies' error can be tenfold too, and isn't in the spread."}, "known_errors": ["Against measurements on small molecules, ωB97M-V missed three of our five marks. Its reaction enthalpies are off by 7 kJ/mol on average (8%) in 27 cases with no transition metal, which passed, and by 20 (24%) in 14 with one, which missed. Its 16 rates of abstraction are off threefold on average, which passed. Its 12 other rates are off twentyfold, and their changes between like cases by 106%, which missed. The worst are its only two of transition metals: Ti(NMe2)4 with NH3 is ten million times too slow, for no known reason, and Fe(CO)4 with H2, which changes spin, 20,000 times too fast. Its 20 activation energies are off by 7 kJ/mol (42%), which missed. In that order CCSD(T), which lacks that Ti case, is off by 6%, 16%, elevenfold, eightfold and 21%. Four more cases have no calculated rate. Nearly all the rates are of silanes and germanes, and none is of Mo, W, Ru, Rh or Ir, nor of an exchange between centres, a silylation, an addition to an oxo or a transfer of O.", "In 47 random cases with a rate, most of them small, a separate search from other random starts gave one over ten times higher in 1 (2%), by 300,000 times, and over ten times lower in 2.", "DFT refines only the potential's lowest saddle for a stage, unless that fails. "], "caution": "Some of these results are doubtful; see the notes after them.", "molecules": {"RhH(PF3)3": {"spin": "singlet", "charges_e": ["Rh -0.06"], "dipole_D": 0.25, "symmetry_number": 2}, "N2O": {"spin": "singlet", "reacting_bonds": ["N–O 1.18 Å, order 1.74"], "charges_e": ["N +0.22"], "dipole_D": 0.16, "symmetry_number": 1}, "RhH(O)(PF3)3": {"spin": "triplet", "reacting_bonds": ["Rh–O 1.84 Å, order 1.30"], "charges_e": ["Rh +0.12"], "dipole_D": 1.41, "symmetry_number": 3}, "N2": {"spin": "singlet", "dipole_D": 0.0, "symmetry_number": 2}}, "reaction_enthalpy_at_298_K_kJ_mol": {"ωB97M-V": 3.2, "PW6B95-D3(BJ)": 21.3, "PBE0-D3(BJ)": 30.1, "r²SCAN-D4": 4.0, "range": "26.9 kJ/mol, 184% of their mean size", "signs": "agree"}, "of_which_zero_point_kJ_mol": -9.8, "reaction_entropy_at_298_K_J_mol_K": 9.0, "ωB97M-V_reaction_free_energy_at_1_bar_kJ_mol": {"100 °C": 0.1, "200 °C": -0.6, "300 °C": -1.4, "400 °C": -2.2}, "paths": [{"whole_spin": "singlet", "tries": 504, "path": "The lowest found. A lower one may exist.", "stages": [{"imaginary_mode_cm-1": "742i", "enthalpy_over_the_free_reactants_at_298_K_kJ_mol": {"ωB97M-V": 171.7, "PW6B95-D3(BJ)": 177.8, "PBE0-D3(BJ)": 190.6, "r²SCAN-D4": 159.1, "range": "31.5 kJ/mol, 18% of their mean size", "signs": "agree"}, "of_which_zero_point_kJ_mol": -8.0, "entropy_at_298_K_J_mol_K": -130.1, "parting": ["N–O 1.65 Å, order 0.53"], "forming": ["Rh–O 2.30 Å, order 0.42"], "other_bonds_between_the_two": ["Rh–N 3.93 Å, order 0.12"], "charge_on_the_first_reactants_atoms_e": 0.14, "structure_Å": "Rh 0.00 0.00 0.00; F 2.52 1.98 -0.76; P 1.92 0.55 -0.91; F 1.95 0.46 -2.46; F 3.20 -0.28 -0.59; F -1.96 2.40 1.13; P -0.49 1.90 1.07; F 0.20 3.22 0.64; F -0.17 1.97 2.60; F -2.43 -1.21 -1.66; P -2.01 -0.87 -0.20; F -3.28 -0.09 0.23; F -2.33 -2.24 0.47; H 0.32 -1.31 -0.89; N -1.77 2.69 -3.72; N -1.52 2.43 -2.69; O -0.92 1.53 -1.45"}]}, {"whole_spin": "triplet", "tries": 624, "path": "The lowest found. A lower one may exist.", "stages": [{"saddle_between": "the reactants' complex and an intermediate with both the old and the new bonds, by descents in DFT", "imaginary_mode_cm-1": "36i", "enthalpy_over_the_free_reactants_at_298_K_kJ_mol": {"ωB97M-V": 186.2, "PW6B95-D3(BJ)": 201.4, "PBE0-D3(BJ)": 192.0, "r²SCAN-D4": 167.9, "range": "33.5 kJ/mol, 18% of their mean size", "signs": "agree"}, "of_which_zero_point_kJ_mol": -5.4, "entropy_at_298_K_J_mol_K": -146.4, "parting": ["N–O 1.35 Å, order 1.02"], "forming": ["Rh–O 2.20 Å, order 0.47"], "other_bonds_between_the_two": ["Rh–N 2.75 Å, order 0.19"], "charge_on_the_first_reactants_atoms_e": 0.4, "spin_on_them": 1.0, "structure_Å": "Rh 0.00 0.00 0.00; F 1.26 1.94 -2.25; P 0.92 0.46 -1.96; F 0.15 0.11 -3.27; F 2.28 -0.20 -2.28; F -2.46 0.70 2.00; P -0.95 0.34 1.98; F -0.39 1.49 2.85; F -0.96 -0.80 3.03; F -1.97 -1.62 -1.95; P -1.27 -1.72 -0.57; F -2.53 -2.01 0.31; F -0.74 -3.19 -0.69; H -0.99 1.13 -0.48; N 2.14 -0.93 1.46; N 2.52 0.15 1.24; O 1.84 1.07 0.53"}, {"saddle_between": "an intermediate with both the old and the new bonds and the products' complex, by descents on the potential, whose saddle is like this one", "imaginary_mode_cm-1": "647i", "enthalpy_over_the_free_reactants_at_298_K_kJ_mol": {"ωB97M-V": 159.2, "PW6B95-D3(BJ)": 178.5, "PBE0-D3(BJ)": 174.3, "r²SCAN-D4": 144.4, "range": "34.1 kJ/mol, 21% of their mean size", "signs": "agree"}, "of_which_zero_point_kJ_mol": -6.6, "entropy_at_298_K_J_mol_K": -129.8, "parting": ["N–O 1.54 Å, order 0.73"], "forming": ["Rh–O 2.04 Å, order 0.66"], "charge_on_the_first_reactants_atoms_e": 0.38, "spin_on_them": 1.0, "structure_Å": "Rh 0.00 0.00 0.00; F 1.76 2.48 -1.16; P 1.73 0.93 -1.09; F 1.94 0.61 -2.59; F 3.17 0.68 -0.56; F -1.23 1.68 2.49; P 0.09 1.14 1.88; F 0.91 2.47 1.88; F 0.71 0.49 3.15; F -3.18 -0.24 -0.66; P -2.06 -0.87 0.21; F -2.77 -0.77 1.59; F -2.32 -2.36 -0.12; H -0.82 1.23 -0.56; N -0.21 -2.52 1.97; N 0.69 -2.70 1.30; O 1.17 -1.65 0.28"}]}], "rates": {"whole_spin": "singlet", "°C": [100, 200, 300, 400], "log10_rate_constant_cm3_per_molecule_and_s": {"ωB97M-V": [-37.2, -32.1, -28.7, -26.3], "PW6B95-D3(BJ)": [-38.0, -32.8, -29.3, -26.8], "PBE0-D3(BJ)": [-39.8, -34.2, -30.4, -27.8], "r²SCAN-D4": [-35.4, -30.7, -27.6, -25.3], "range": [4.4, 3.5, 2.8, 2.5]}, "ωB97M-V_log10_chance_per_collision": [-27.7, -22.7, -19.4, -17.0], "ωB97M-V_limited_at_300_°C_by": "a saddle", "ωB97M-V_tunnelling_factor_at_the_highest_saddle": [1.4, 1.3, 1.2, 1.1]}, "doubts": ["N2O's saddles are easily missed. In 49 such reactions of carbonyls, half as many tries again raised three rates (6%) by two to six powers of ten, so a far faster path may exist.", "Some of these results are doubtful; see the notes after them."], "notes_on_the_results": {"caution": ["No singlet minimum was found for RhH(O)(PF3)3. In ωB97X-D3(BJ) every such start rearranged, the best to a form at least 291 kJ/mol lower, in which a new P–O bond has formed. So the values below are for a high-lying triplet, and not for what the pair would really form."], "doubts": ["In ωB97X-D3(BJ) RhH(O)(PF3)3 has a singlet form at least 291 kJ/mol lower, in which a new P–O bond has formed, so it may not last.", "The rate is the singlet path's, which the products in their lowest spins can reach only by a change of spin. That crossing wasn't calculated, and can make it far slower, unless they can first form in that spin at little cost."]}, "run_times": ["search over shapes, conformers and spins, with the learned potential OrbMol-v2, 4 runs (2 to 15 atoms): 12 to 70 s each on 4 vCPUs (AMD EPYC, Intel Xeon).", "ωB97X-D3(BJ) relaxations and vibrations, and single points in four functionals, in PySCF, 2 runs (14 to 15 atoms): 2,418 to 8,808 s each on 32 vCPUs (AMD EPYC, Intel Xeon).", "ωB97X-D3(BJ) relaxations and vibrations, and single points in four functionals, in PySCF, 2 runs (2 to 3 atoms): 9 to 39 s each on 4 vCPUs (AMD EPYC).", "search for a reaction's path, with the learned potential OrbMol-v2, 6 runs (17 atoms): 735 to 1,449 s each on 16 vCPUs (AMD EPYC, Intel Xeon).", "ωB97X-D3(BJ) saddle search and vibrations, and single points in four functionals, in PySCF, 3 runs (17 atoms): 3,176 to 23,681 s each on 32 vCPUs (AMD EPYC, Intel Xeon)."]}